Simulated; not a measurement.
{"formula": "SeAtCl", "space_group": "P1", "property": "orbital make-up of the electronic states", "method": {"name": "r²SCAN+rVV10, with Löwdin's projections of the states", "program": "our DFT code", "known_error": "In our tests on 61 crystals, our DFT code and VASP agreed within 0.05 eV on a centre and 1 point on a share nine times in ten, but another choice of orbitals often changes a share by 10 to 60% of itself, and typically moves a centre by 0.1 eV, or by 0.3 for an early metal's d and 0.7 for a metal's p."}, "notes": ["Our DFT code projects the states on free atoms' orbitals, made orthogonal by Löwdin's method, and our own script averages over energy, so counts and shares are approximate.", "A shell's centre is the mean energy of the middle 80% of its filled states, over all its element's atoms, and its marks are the means around their 10% and 90% points. Its count includes its share of the bonds, so a formally empty shell has one too.", "Energies are from the valence-band top, and states are counted down to −17 eV. A shell may have gaps between its marks, so its centre is a mean and needn't be a level. Weight in a distant band can pull a mark far out, and the centre too.", "The shares of the highest filled and the lowest empty state are means over any states that are degenerate with them. Those within 0.3 eV can differ, since a flatter band nearby can outweigh that state.", "The rest of the states lies in shells that aren't named, such as most elements' outer s, or in no orbital, as between the atoms.", "These states are calculated without spin–orbit coupling, which would split At 6p and Se 4p.", "The remaining notes are on the crystal's structure and ground state.", "Nearly all the compounds of At from which the hull is built are copies of like elements' compounds, so a missing competing phase is likelier than usual.", "Spin–orbit coupling, left out unless a result names it, is strong in At. In our r²SCAN tests it raised four astatides' formation energies by 0.2 eV per At atom, lowered KAtF₄'s by as much, and narrowed the astatides' gaps by up to 0.9 eV."], "caution": "The crystal's structure or ground state is in some doubt; see the notes after the results.", "values": {"filled_shells": {"Se 4p": {"electrons_per_atom": 3.9, "centre_eV": -3.55, "lower_mark_eV": null, "upper_mark_eV": -0.5}, "At 6p": {"electrons_per_atom": 4.8, "centre_eV": -1.82, "lower_mark_eV": -4.9, "upper_mark_eV": -0.5}, "Cl 3p": {"electrons_per_atom": 5.3, "centre_eV": -3.06, "lower_mark_eV": -5.3, "upper_mark_eV": -1.4}}, "shares_within_0.3_eV_of_the_valence_band_top_percent": {"Se 4p": 48, "At 6p": 35, "Cl 3p": 15, "the rest": 1}, "shares_within_0.3_eV_of_the_conduction_band_bottom_percent": {"At 6p": 47, "Se 4p": 30, "Cl 3p": 13, "the rest": 10}, "shares_of_the_highest_filled_state_percent": {"Se 4p": 48, "At 6p": 35, "Cl 3p": 16, "the rest": 1}, "shares_of_the_lowest_empty_state_percent": {"At 6p": 46, "Se 4p": 29, "Cl 3p": 13, "the rest": 11}}, "structure": {"cell": {"a": 5.676, "b": 6.551, "c": 6.319, "alpha": 80.19, "beta": 87.05, "gamma": 86.48}, "sites": [["Se", "1a", 0, 0, 0], ["Se", "1a", 0.1571, 0.3181, 0.0485], ["At", "1a", 0.2456, 0.5463, 0.657], ["At", "1a", 0.7624, 0.5352, 0.1557], ["Cl", "1a", 0.3745, 0.8031, 0.2674], ["Cl", "1a", 0.7145, 0.1234, 0.7833]], "relaxed_in": "r²SCAN+rVV10", "starting_structure": "a guess, made by putting other elements into another crystal's structure, with its cell estimated from like compounds, by learned potentials and a fit to DFT's volumes"}, "ground_state": {"method": "r²SCAN+rVV10", "program": "our DFT code", "energy_above_hull_meV_per_atom": 44, "magnetic_order": "none"}, "notes_on_the_results": {"notes": ["Part of Se 4p lies far down, among the s bands, which pull its lower mark down to −7.9 eV, so that isn't given as a value.", "The remaining notes are on the crystal's structure and ground state.", "At its size, the gap in r²SCAN+rVV10 is typically 20 to 40% too narrow, by our tests, and can be under half the real one."]}, "run_times": {"this_property": ["Our DFT code, r²SCAN+rVV10 single point with density of states (6 atoms, 80 k-points, 810-point k-mesh for the density of states): 71 s on 16 vCPUs (Intel Xeon)."]}}